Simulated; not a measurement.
{"material": "Pm-3m LaPd₃(100) on F-43m YNiSb(100)", "family": "metals on semiconductors and insulators", "design": {"substrate": "YNiSb", "film": "LaPd3", "fit": 1}, "method": "One abrupt interface between two stoichiometric slabs in vacuum, at 0 K, with the film strained to the substrate. Indices are on the axes of each space group's standard setting. Each crystal was relaxed beforehand in r²SCAN+rVV10 in VASP. The learned potential PET-MAD ranked its faces and endings, and with D3 chose the arrangement, and but for magnetic metals and some other magnets set the film's thinning and inner displacements and each slab's far face, which DFT holds as they are. r²SCAN+rVV10 in our DFT code (PAW, 480 eV, dipole correction) relaxed up to 6 Å on each side of the interface, and the same atoms of each slab alone, for up to three pairs of endings. The values are those of the pair with the highest work of separation less the cost of its two cuts, which is the potential's less what the bare slabs gain in DFT. Band edges are those of the unstrained bulk crystals in HSE06, plus any spin–orbit shift from r²SCAN in VASP, lined up by the atoms' potentials in each slab's middle, and followed to the interface along any field there.", "check_against_measurements": {"summary": "The barriers were compared with published measurements on 249 pairs, whatever face was measured and with a pair's two barriers related by its measured gap, and were 0.45 eV off for electrons and 0.53 for holes (root mean square), with the largest misses on wide gaps. Their differences between two substrates under one metal beat predicting none, though for electrons only narrowly without the gaps of over 5 eV, but those between two metals on one substrate didn't: they were 0.44 eV off against 0.38, though 70% of those measured at 0.2 eV or more had the right sign. The works were compared with those of 62 pairs, mostly from liquid drops on ceramics or glass and then raised by 28% (the median by which the solid metals' calculated surface energies exceed their liquids' measured surface tensions), and were 0.76 J/m² too high on average, most of all on nitrides, SiC and diamond, and their differences were worse than predicting none (1.04 against 0.54 J/m²). The dipole is unchecked. Where two metals' barriers were calculated to differ by 0.65 eV or more, the measured difference was typically a third of that, so a ranking of metals is the calculation's, and may not hold in real contacts. The 25 electron barriers that were calculated at 0.6 eV or less, with 1.5 eV or more for holes, were 0.5 eV too low on average. About a fifth of the library was added after this comparison: most of its magnets, ordered alloys and semimetals, every crystal of over 24 atoms, and those with Pr, Nd or a noble gas. Eleven electron barriers with those metals, seven of them Cr's, were then 0.77 eV off, or 0.43 without Cr on BN, which was 2.2 eV too low. Three more were stopped unfinished.", "properties": {"electron barrier": {"bar": "missed, with an error in a change of substrate of 0.63 eV, against a bar of 0.40 and 1.31 for predicting no change", "least_change_taken_as_resolved": "0.65 eV"}, "hole barrier": {"bar": "missed, with an error in a change of substrate of 0.80 eV, against a bar of 0.40 and 1.71 for predicting no change", "least_change_taken_as_resolved": "0.8 eV"}}, "failed": {"a barrier's change between two metals on one substrate": "an error of 0.44 eV, against a bar of 0.40 and 0.38 for predicting no change", "work of separation": "an error in a change of 1.04 J/m², against a bar of 0.45 and 0.54 for predicting no change"}}, "known_limit": "Against measurements of liquid metals on crystals with a gap, this method's works of separation did worse than predicting no change. They are those of ideal, clean faces, and can be many times the measured ones, above all on diamond, SiC and nitrides. Our DFT code often warns that a k-mesh, which is shifted off Γ, lacks the crystal's symmetry. For 107 bulk crystals with that warning, the HSE06 gaps were within 0.1 eV of VASP's. Its effect on the slabs is untested.", "warnings": ["Nothing tests how far the two crystals would react in time, or whether this interface could be grown. Other faces, endings or oxygen contents can give very different values."], "caution": "Some of these results are doubtful; see the notes after them.", "substrate": {"formula": "YNiSb", "space_group": "F-43m", "lattice_lengths_A": [6.312, 6.312, 6.312], "face": "(100)", "cells_in_the_ending": 2, "outer_planes_before_relaxing": "Ni, Y₂Sb₂ at 1.6 Å", "on_the_relaxed_bare_face": "each element's outermost atom lies at a depth of 0.0 Å for Ni, 1.1 Å for Sb and 1.1 Å for Y", "hse06_gap_eV": 0.4, "r2scan_rvv10_gap_without_spin_orbit_coupling_eV": 0.4, "spin_orbit_coupling_included": true, "bare_ionisation_energy_eV": 3.82, "bare_electron_affinity_eV": 3.42}, "film": {"formula": "LaPd3", "space_group": "Pm-3m", "lattice_lengths_A": [4.184, 4.184, 4.184], "face": "(100)", "cells_in_the_ending": 1, "outer_planes_before_relaxing": "Pd₂, LaPd at 2.1 Å", "on_the_relaxed_bare_face": "each element's outermost atom lies at a depth of 0.0 Å for Pd and 2.1 Å for La", "note": "The lattice lengths are the unstrained crystal's, and the bare levels the strained film's.", "bare_work_function_eV": 4.99}, "fit": "5 cells of LaPd₃(100) on 4 of YNiSb(100), with [02-1] along [01-1], in 79.7 Å² and 144 atoms; the film is strained by −4.6% and −4.6% in the plane and +4.2% along its normal", "values": {"electron_barrier_eV": 0.24, "hole_barrier_eV": 0.16, "work_of_separation_J_per_m2": 2.77, "shortest_distance_across_A": 2.48, "interface_dipole_eV": 1.33}, "standard_errors": {}, "definitions": {"electron_barrier_eV": "The substrate's conduction edge less the Fermi level.", "hole_barrier_eV": "The Fermi level less the substrate's valence edge.", "work_of_separation_J_per_m2": "The energy to part the interface into two relaxed slabs, with the film still strained.", "shortest_distance_across_A": "The shortest distance between an atom of the substrate and one of the film.", "interface_dipole_eV": "How far joining raises the film's levels against the substrate's, from where a common vacuum level puts them."}, "search": ["the learned potential PET-MAD, with D3's dispersion, relaxed 32 placings of 2 pairs of endings, and has a work of separation of 2.88 J/m² for this one", "YNiSb(100) is made neutral by a partly filled outer plane, and ends, before relaxing and in 2 cells of its face, in Ni, Y₂Sb₂ at 1.6 Å", "LaPd₃ ends, before relaxing and in one cell of its face, in Pd₂, LaPd at 2.1 Å"], "other_endings": ["in the same DFT with LaPd₃ ending in LaPd, Pd₂ at 2.1 Å, which ranks 1.09 J/m² behind: electron barrier 0.21 eV, hole barrier 0.19 eV, dipole −0.68 eV and work of separation 1.70 J/m², with a bare work function of 2.96 eV for LaPd₃ and Pd–Ni nearest across (its joined cell's furthest atom, of La, moved 0.23 Å)"], "bonding": "shortest distance across 2.48 Å (Pd–Ni, the film's atom first); contacts within 1.17 times their covalent radii and 0.7 Å of both atoms' shortest: Pd–Ni 10.0 per nm² at 2.48–2.54 Å, Pd–Sb 10.0 per nm² at 2.78–3.23 Å, Pd–Y 10.0 per nm² at 2.81–2.89 Å", "structure": {"cell_A": [[0.0, 8.927, 0.0], [-8.927, 0.0, 0.0], [0.0, 0.0, 48.0]], "symbols": "Ni Y Sb Y Sb Ni Ni Y Sb Y Sb Ni Ni Y Sb Y Sb Ni Ni Y Sb Y Sb Ni Ni Y Sb Y Sb Ni Ni Y Sb Y Sb Ni Ni Y Sb Y Sb Ni Ni Y Sb Y Sb Ni Ni Y Sb Y Sb Ni Ni Y Sb Y Sb Ni Ni Y Sb Y Sb Ni Ni Y Sb Y Sb Ni Ni Y Sb Y Sb Ni Ni Y Sb Y Sb Ni La Pd Pd Pd La Pd Pd Pd La Pd Pd Pd La Pd Pd Pd La Pd Pd Pd La Pd Pd Pd La Pd Pd Pd La Pd Pd Pd La Pd Pd Pd La Pd Pd Pd La Pd Pd Pd La Pd Pd Pd La Pd Pd Pd La Pd Pd Pd La Pd Pd Pd", "substrate_atoms": 84, "positions_from_the_learned_potential_A": [[-2.23, 4.47, 7.15], [-0.09, 0.0, 8.33], [-2.23, 2.24, 8.28], [-8.84, 4.47, 8.33], [-6.7, 2.22, 8.28], [-8.93, 6.7, 9.9], [-0.0, 2.23, 9.9], [-2.23, 6.69, 11.46], [-8.92, 4.46, 11.46], [-2.23, 2.24, 11.46], [-0.01, 0.0, 11.46], [-2.23, 4.46, 13.03], [-6.69, 4.46, 13.03], [-0.0, 0.0, 14.6], [-2.23, 2.23, 14.6], [0.0, 4.46, 14.6], [-2.23, 6.69, 14.6], [-0.0, 6.69, 16.18], [-0.0, 2.23, 16.18], [-6.69, 2.23, 17.76], [0.0, 4.46, 17.76], [-2.23, 2.23, 17.76], [0.0, 0.0, 17.76], [-2.23, 4.46, 19.34], [-6.69, 4.46, 19.34], [-0.0, 0.0, 20.92], [-2.23, 2.23, 20.92], [0.0, 4.46, 20.92], [-2.23, 6.69, 20.92], [0.0, 6.69, 22.49], [0.0, 2.23, 22.49], [-6.7, 2.23, 24.05], [-0.0, 4.47, 24.09], [-6.7, 6.69, 24.05], [-8.92, 8.92, 24.09], [-2.22, 4.47, 25.64], [-6.7, 4.45, 25.61], [-0.06, 8.77, 27.33], [-2.16, 2.26, 27.14], [-8.87, 4.62, 27.33], [-6.77, 2.19, 27.15], [-0.01, 2.23, 28.43], [-6.69, 0.0, 7.15], [-4.55, 4.47, 8.33], [-6.7, 6.71, 8.28], [-4.38, 0.0, 8.33], [-2.23, 6.69, 8.28], [-4.46, 2.23, 9.9], [-4.46, 6.7, 9.9], [-6.69, 2.22, 11.46], [-4.46, 8.93, 11.46], [-6.7, 6.7, 11.46], [-4.47, 4.46, 11.46], [-6.69, 0.0, 13.03], [-2.23, 0.0, 13.03], [-4.46, 4.46, 14.6], [-6.69, 6.69, 14.6], [-4.46, 0.0, 14.6], [-6.69, 2.23, 14.6], [-4.46, 2.23, 16.18], [-4.46, 6.69, 16.18], [-2.23, 6.69, 17.76], [-4.46, 0.0, 17.76], [-6.69, 6.69, 17.76], [-4.46, 4.46, 17.76], [-6.69, 0.0, 19.34], [-2.23, 0.0, 19.34], [-4.46, 4.46, 20.92], [-6.69, 6.69, 20.92], [-4.46, 0.0, 20.92], [-6.69, 2.23, 20.92], [-4.46, 2.23, 22.49], [-4.46, 6.69, 22.49], [-2.23, 6.7, 24.05], [-4.47, 0.0, 24.09], [-2.23, 2.23, 24.04], [-4.46, 4.46, 24.09], [-6.7, 8.92, 25.64], [-2.22, 0.0, 25.6], [-4.53, 4.3, 27.31], [-6.62, 6.71, 27.14], [-4.4, 0.16, 27.31], [-2.31, 6.67, 27.15], [-4.47, 6.68, 28.43], [-6.28, 1.34, 40.85], [-3.6, 0.44, 40.42], [-4.49, 2.23, 38.49], [-5.38, 8.48, 38.49], [-6.27, 1.34, 36.29], [-3.6, 0.44, 36.3], [-4.49, 2.23, 34.14], [-5.38, 8.48, 34.14], [-6.24, 1.39, 31.96], [-3.58, 0.42, 31.97], [-4.49, 2.22, 29.41], [-5.41, 8.53, 29.92], [-2.71, 3.12, 40.85], [-0.03, 2.23, 40.42], [-0.92, 4.01, 38.49], [-1.81, 1.34, 38.49], [-2.7, 3.12, 36.29], [-0.03, 2.23, 36.3], [-0.92, 4.0, 34.14], [-1.81, 1.33, 34.13], [-2.73, 3.07, 31.96], [-0.03, 2.23, 32.01], [-0.96, 4.07, 29.92], [-1.92, 1.34, 29.78], [-4.49, 6.69, 40.85], [-1.81, 5.8, 40.42], [-2.7, 7.59, 38.49], [-3.6, 4.91, 38.49], [-4.49, 6.69, 36.29], [-1.81, 5.8, 36.3], [-2.71, 7.59, 34.14], [-3.6, 4.9, 34.14], [-4.5, 6.69, 31.93], [-1.82, 5.79, 32.06], [-2.6, 7.61, 29.77], [-3.59, 4.85, 29.94], [-0.92, 8.48, 40.85], [-7.17, 7.58, 40.42], [-8.06, 0.44, 38.49], [-0.03, 6.69, 38.49], [-0.92, 8.48, 36.29], [-7.17, 7.59, 36.3], [-8.06, 0.45, 34.13], [-0.03, 6.69, 34.16], [-0.9, 8.44, 31.94], [-7.16, 7.59, 32.06], [-8.03, 0.4, 29.93], [-0.03, 6.7, 29.41], [-8.06, 4.91, 40.85], [-5.38, 4.01, 40.42], [-6.27, 5.8, 38.49], [-7.17, 3.12, 38.49], [-8.06, 4.91, 36.29], [-5.38, 4.01, 36.3], [-6.27, 5.8, 34.15], [-7.17, 3.13, 34.13], [-8.08, 4.94, 31.94], [-5.4, 4.04, 32.0], [-6.38, 5.79, 29.76], [-7.06, 3.13, 29.8]], "relaxed_positions_A": [[-2.23, 4.47, 7.15], [-0.09, 0.0, 8.33], [-2.23, 2.24, 8.28], [-8.84, 4.47, 8.33], [-6.7, 2.22, 8.28], [-8.93, 6.7, 9.9], [-0.0, 2.23, 9.9], [-2.23, 6.69, 11.46], [-8.92, 4.46, 11.46], [-2.23, 2.24, 11.46], [-0.01, 0.0, 11.46], [-2.23, 4.46, 13.03], [-6.69, 4.46, 13.03], [0.0, 0.0, 14.6], [-2.23, 2.23, 14.6], [0.0, 4.46, 14.6], [-2.23, 6.69, 14.6], [0.0, 6.69, 16.18], [0.0, 2.23, 16.18], [-6.69, 2.23, 17.76], [0.0, 4.46, 17.76], [-2.23, 2.23, 17.76], [0.0, 0.0, 17.76], [-2.23, 4.46, 19.34], [-6.69, 4.46, 19.34], [0.0, 0.0, 20.92], [-2.23, 2.23, 20.92], [0.0, 4.46, 20.92], [-2.23, 6.69, 20.92], [0.0, 6.69, 22.49], [0.0, 2.23, 22.49], [-6.69, 2.23, 24.05], [-0.0, 4.47, 24.1], [-6.7, 6.69, 24.05], [-8.92, 8.92, 24.09], [-2.23, 4.47, 25.66], [-6.7, 4.46, 25.62], [-0.06, 8.79, 27.34], [-2.12, 2.27, 27.15], [-8.86, 4.6, 27.35], [-6.81, 2.19, 27.16], [-0.01, 2.23, 28.52], [-6.69, 0.0, 7.15], [-4.55, 4.47, 8.33], [-6.7, 6.71, 8.28], [-4.38, 0.0, 8.33], [-2.23, 6.69, 8.28], [-4.46, 2.23, 9.9], [-4.46, 6.7, 9.9], [-6.69, 2.22, 11.46], [-4.46, 8.93, 11.46], [-6.7, 6.7, 11.46], [-4.47, 4.46, 11.46], [-6.69, 0.0, 13.03], [-2.23, 0.0, 13.03], [-4.46, 4.46, 14.6], [-6.69, 6.69, 14.6], [-4.46, 0.0, 14.6], [-6.69, 2.23, 14.6], [-4.46, 2.23, 16.18], [-4.46, 6.69, 16.18], [-2.23, 6.69, 17.76], [-4.46, 0.0, 17.76], [-6.69, 6.69, 17.76], [-4.46, 4.46, 17.76], [-6.69, 0.0, 19.34], [-2.23, 0.0, 19.34], [-4.46, 4.46, 20.92], [-6.69, 6.69, 20.92], [-4.46, 0.0, 20.92], [-6.69, 2.23, 20.92], [-4.46, 2.23, 22.49], [-4.46, 6.69, 22.49], [-2.23, 6.7, 24.05], [-4.47, -0.0, 24.1], [-2.23, 2.23, 24.05], [-4.46, 4.46, 24.1], [-6.7, 8.92, 25.66], [-2.22, 0.0, 25.62], [-4.54, 4.29, 27.32], [-6.62, 6.73, 27.16], [-4.39, 0.16, 27.32], [-2.31, 6.66, 27.18], [-4.47, 6.69, 28.44], [-6.28, 1.34, 40.9], [-3.6, 0.44, 40.46], [-4.49, 2.23, 38.54], [-5.38, 8.48, 38.54], [-6.28, 1.34, 36.34], [-3.6, 0.45, 36.34], [-4.49, 2.23, 34.16], [-5.38, 8.49, 34.17], [-6.25, 1.4, 31.98], [-3.57, 0.41, 31.99], [-4.49, 2.23, 29.34], [-5.34, 8.53, 29.94], [-2.71, 3.12, 40.9], [-0.03, 2.23, 40.46], [-0.92, 4.02, 38.54], [-1.81, 1.34, 38.54], [-2.7, 3.12, 36.34], [-0.03, 2.23, 36.34], [-0.91, 4.01, 34.14], [-1.81, 1.33, 34.14], [-2.73, 3.06, 31.98], [-0.03, 2.23, 31.87], [-1.03, 4.1, 29.89], [-1.97, 1.3, 29.76], [-4.49, 6.69, 40.9], [-1.81, 5.8, 40.46], [-2.7, 7.59, 38.54], [-3.6, 4.91, 38.54], [-4.49, 6.69, 36.34], [-1.81, 5.8, 36.34], [-2.7, 7.59, 34.17], [-3.6, 4.9, 34.17], [-4.49, 6.7, 32.0], [-1.82, 5.79, 32.04], [-2.6, 7.59, 29.8], [-3.65, 4.85, 29.95], [-0.92, 8.48, 40.9], [-7.17, 7.59, 40.46], [-8.06, 0.45, 38.54], [-0.03, 6.69, 38.54], [-0.92, 8.48, 36.34], [-7.17, 7.59, 36.34], [-8.07, 0.46, 34.14], [-0.03, 6.69, 34.17], [-0.9, 8.45, 31.96], [-7.16, 7.59, 32.04], [-7.95, 0.35, 29.9], [-0.04, 6.7, 29.31], [-8.06, 4.91, 40.9], [-5.38, 4.01, 40.46], [-6.28, 5.8, 38.54], [-7.17, 3.12, 38.54], [-8.06, 4.91, 36.34], [-5.38, 4.02, 36.34], [-6.28, 5.8, 34.17], [-7.18, 3.13, 34.14], [-8.09, 4.94, 31.95], [-5.41, 4.05, 32.0], [-6.38, 5.82, 29.79], [-7.0, 3.17, 29.77]], "largest_force_eV_per_A": 0.049}, "notes_on_the_results": {"warnings": ["YNiSb's bare levels, and so the dipole, are those of its partly filled plane, and may be far from a real surface's. So may the line-up, where the crystals hardly bond."]}, "run_times": ["structure search with the learned potential PET-MAD and D3 (144 atoms): 166 s on 16 vCPUs (Intel Xeon).", "r²SCAN+rVV10 potentials and edges of a bulk crystal in our DFT code (3 atoms): 7 s on 16 vCPUs (Intel Xeon).", "HSE06 band edges of a bulk crystal in our DFT code (3 atoms): 7 s on 16 vCPUs (AMD EPYC).", "r²SCAN+rVV10 relaxation of a slab in our DFT code, 5 runs (60 to 144 atoms): 79 to 691 s each on 16 vCPUs (AMD EPYC, Intel Xeon).", "r²SCAN+rVV10 single point of a slab in our DFT code, 5 runs (60 to 144 atoms): 70 to 1,201 s each on 16 vCPUs (AMD EPYC, Intel Xeon)."]}